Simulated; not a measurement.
{"material": "4H SiC(11-20) on Pnma YScO₃(110)", "family": "junctions of semiconductors and insulators", "design": {"substrate": "YScO3", "film": "SiC 4H", "fit": 1}, "method": "One abrupt interface between two stoichiometric slabs in vacuum, at 0 K, with the film strained to the substrate. Indices are on the axes of each space group's standard setting. Each crystal was relaxed beforehand in r²SCAN+rVV10 in VASP. The learned potential PET-MAD ranked its faces and endings, and with D3 chose the arrangement, and but for magnetic metals and some other magnets set the film's thinning and inner displacements and each slab's far face, which DFT holds as they are. r²SCAN+rVV10 in our DFT code (PAW, 480 eV, dipole correction) relaxed up to 6 Å on each side of the interface, and the same atoms of each slab alone, for up to three pairs of endings. The values are those of the pair with the highest work of separation less the cost of its two cuts, which is the potential's less what the bare slabs gain in DFT. Band edges are those of the unstrained bulk crystals in HSE06, plus any spin–orbit shift from r²SCAN in VASP, lined up by the atoms' potentials in each slab's middle, and followed to the interface along any field there.", "check_against_measurements": {"summary": "The valence offsets were compared with published measurements on 103 pairs, whatever face was measured, and the conduction offsets on 40, many of them derived from measured gaps. They were 0.91 and 0.93 eV off (root mean square). Half of the valence offsets were within 0.38 eV, but 19 missed by over 1 eV, and the worst by 3.9 eV. Sorted afterwards, those with a face that is said to be made neutral by a partly filled plane, or with a warning of a field, did no better than predicting no change, and those with a gap of over 6 eV were about 1.2 eV off. The work and the dipole are unchecked. About a fifth of the library was added after this comparison: most of its magnets, ordered alloys and semimetals, every crystal of over 24 atoms, and those with Pr, Nd or a noble gas.", "properties": {"valence offset": {"bar": "missed, with a mean error in a change of 0.92 eV, against a bar of 0.35 and 1.76 for predicting no change", "least_change_taken_as_resolved": "0.95 eV"}, "conduction offset": {"bar": "missed, with a mean error in a change of 0.70 eV, against a bar of 0.35 and 1.42 for predicting no change", "least_change_taken_as_resolved": "0.95 eV"}}}, "warnings": ["Nothing tests how far the two crystals would react in time, or whether this interface could be grown. Other faces, endings or oxygen contents can give very different values."], "caution": "Some of these results are doubtful; see the notes after them.", "substrate": {"formula": "YScO3", "space_group": "Pnma", "lattice_lengths_A": [5.715, 7.888, 5.417], "face": "(110)", "cells_in_the_ending": 1, "outer_planes_before_relaxing": "Y, O₂ at 0.5 Å, O at 0.9 Å, Sc₂ at 1.5 Å (the cut goes through a plane of YO₃, and leaves it partly filled, with O₂)", "on_the_relaxed_bare_face": "each element's outermost atom lies at a depth of 0.0 Å for Y, 0.1 Å for O and 1.2 Å for Sc", "hse06_gap_eV": 6.3, "r2scan_rvv10_gap_without_spin_orbit_coupling_eV": 5.03, "spin_orbit_coupling_included": true, "bare_ionisation_energy_eV": 5.86, "bare_electron_affinity_eV": -0.44}, "film": {"formula": "SiC", "space_group": "P6_3mc (4H)", "lattice_lengths_A": [3.074, 3.074, 10.063], "face": "(11-20)", "cells_in_the_ending": 1, "outer_planes_before_relaxing": "Si₄C₄, Si₄C₄ at 1.5 Å", "on_the_relaxed_bare_face": "each element's outermost atom lies at a depth of 0.0 Å for C and 0.2 Å for Si", "note": "The lattice lengths are the unstrained crystal's, and the bare levels the strained film's.", "hse06_gap_eV": 3.14, "r2scan_rvv10_gap_without_spin_orbit_coupling_eV": 2.57, "spin_orbit_coupling_included": false, "bare_ionisation_energy_eV": 6.51, "bare_electron_affinity_eV": 3.37}, "fit": "1 cell of SiC(11-20) on 1 of YScO₃(110), with [1-100] along [001], in 52.8 Å² and 176 atoms; the film is strained by +1.7% and −3.2% in the plane and +0.1% along its normal", "values": {"valence_offset_eV": 2.81, "conduction_offset_eV": -0.35, "work_of_separation_J_per_m2": 2.95, "shortest_distance_across_A": 1.69, "interface_dipole_eV": 3.46, "alignment": "straddling (type I), with the lower conduction edge in SiC and the higher valence edge in SiC"}, "standard_errors": {}, "definitions": {"valence_offset_eV": "The film's valence edge less the substrate's.", "conduction_offset_eV": "The film's conduction edge less the substrate's.", "work_of_separation_J_per_m2": "The energy to part the interface into two relaxed slabs, with the film still strained.", "shortest_distance_across_A": "The shortest distance between an atom of the substrate and one of the film.", "interface_dipole_eV": "How far joining raises the film's levels against the substrate's, from where a common vacuum level puts them."}, "search": ["the learned potential PET-MAD, with D3's dispersion, relaxed 32 placings of 2 pairs of endings, and has a work of separation of 3.05 J/m² for this one", "YScO₃ ends, before relaxing and in one cell of its face, in Y, O₂ at 0.5 Å, O at 0.9 Å, Sc₂ at 1.5 Å (the cut goes through a plane of YO₃, and leaves it partly filled, with O₂)", "SiC ends, before relaxing and in one cell of its face, in Si₄C₄, Si₄C₄ at 1.5 Å"], "other_endings": ["in the same DFT with YScO₃ ending in O₂, YO at 0.7 Å, Sc₂ at 1.4 Å, YO at 2.1 Å (the cut goes through a plane of YO₃, and leaves it partly filled, with O₂), which ranks 0.13 J/m² behind: valence offset +2.82 eV, conduction offset −0.34 eV, dipole +1.75 eV and work of separation 2.91 J/m², with a bare ionisation energy of 7.58 eV for YScO₃ and Si–O nearest across (its joined cell's furthest atom, of O, moved 0.67 Å)"], "bonding": "shortest distance across 1.69 Å (Si–O, the film's atom first); contacts within 1.17 times their covalent radii and 0.7 Å of both atoms' shortest: Si–O 5.7 per nm² at 1.69–1.75 Å, C–Sc 3.8 per nm² at 2.22–2.30 Å, C–Y 1.9 per nm² at 2.23 Å", "structure": {"cell_A": [[5.417, 0.0, 0.0], [0.0, 9.741, 0.0], [0.0, 0.0, 50.4]], "symbols": "Y O O O Sc Sc O Y O O O O Y O Sc Sc O Y O O O O Y O Sc Sc O Y O O O O Y O Sc Sc O Y O O O O Y O Sc Sc O Y O O O O Y O Sc Sc O Y O O O O Y O Sc Sc O Y O O O O Y O Sc Sc O O O Y Si Si Si Si C C C C Si Si Si Si C C C C Si Si Si Si C C C C Si Si Si Si C C C C Si Si Si Si C C C C Si Si Si Si C C C C Si Si Si Si C C C C Si Si Si Si C C C C Si Si Si Si C C C C Si Si Si Si C C C C Si Si Si Si C C C C Si Si Si Si C C C C", "substrate_atoms": 80, "positions_from_the_learned_potential_A": [[5.35, 0.51, 6.95], [0.87, 8.28, 7.04], [3.27, 0.29, 7.12], [4.7, 2.63, 7.45], [2.88, 2.09, 8.12], [0.09, 6.87, 8.15], [1.1, 0.92, 8.71], [2.49, 8.78, 8.83], [2.05, 3.75, 8.9], [4.57, 5.41, 9.23], [1.66, 6.72, 9.28], [4.66, 8.28, 9.35], [5.42, 3.35, 9.44], [3.74, 1.37, 9.78], [5.42, 0.3, 10.42], [2.77, 5.18, 10.21], [1.65, 8.97, 10.92], [0.11, 6.92, 11.21], [0.69, 2.08, 11.25], [3.75, 3.74, 11.43], [1.1, 4.94, 11.54], [3.41, 6.6, 11.73], [2.81, 1.74, 11.8], [4.37, 9.48, 12.07], [2.71, 8.38, 12.63], [0.0, 3.51, 12.63], [1.03, 7.31, 13.21], [2.61, 5.32, 13.49], [2.01, 0.43, 13.52], [4.39, 2.05, 13.74], [1.68, 3.3, 13.83], [4.71, 4.92, 14.05], [5.31, 0.02, 14.08], [3.73, 7.78, 14.36], [0.0, 6.71, 14.94], [2.71, 1.84, 14.94], [1.68, 5.63, 15.52], [0.1, 3.65, 15.8], [0.7, 8.49, 15.83], [3.73, 0.37, 16.05], [1.03, 1.62, 16.14], [3.41, 3.24, 16.36], [2.81, 8.09, 16.39], [4.39, 6.11, 16.67], [2.71, 5.03, 17.25], [0.0, 0.16, 17.25], [1.03, 3.95, 17.84], [2.61, 1.97, 18.12], [2.01, 6.82, 18.15], [4.39, 8.44, 18.36], [1.68, 9.68, 18.46], [4.71, 1.56, 18.68], [5.31, 6.41, 18.71], [3.73, 4.43, 18.99], [0.0, 3.35, 19.57], [2.71, 8.22, 19.57], [1.58, 2.17, 20.13], [0.12, 0.28, 20.4], [0.76, 5.15, 20.51], [3.85, 6.82, 20.68], [1.09, 8.06, 20.86], [3.43, 9.65, 20.9], [2.88, 4.84, 21.12], [4.32, 2.81, 21.28], [2.71, 1.68, 21.7], [0.13, 6.56, 21.96], [1.14, 0.48, 22.66], [2.67, 8.52, 22.68], [1.9, 3.19, 22.89], [4.46, 5.09, 22.81], [1.96, 6.41, 23.02], [4.57, 7.71, 23.55], [5.14, 3.1, 23.34], [3.87, 0.92, 23.37], [5.36, 9.44, 24.33], [3.41, 5.91, 24.33], [2.13, 9.13, 25.02], [0.17, 1.72, 25.18], [3.69, 3.98, 25.06], [2.31, 1.76, 24.65], [0.52, 8.53, 43.2], [0.11, 3.66, 43.2], [4.13, 6.11, 43.17], [1.93, 1.24, 43.17], [0.3, 6.81, 43.45], [0.34, 1.94, 43.45], [3.93, 4.39, 43.37], [2.12, 9.26, 43.37], [3.05, 8.65, 41.92], [3.01, 3.78, 41.92], [1.22, 6.21, 41.95], [4.83, 1.34, 41.95], [3.01, 6.81, 41.89], [3.05, 1.94, 41.89], [1.23, 4.37, 41.9], [4.83, 9.23, 41.9], [0.33, 8.64, 40.34], [0.31, 3.77, 40.34], [3.94, 6.2, 40.33], [2.12, 1.33, 40.33], [0.32, 6.79, 40.36], [0.32, 1.92, 40.36], [3.93, 4.35, 40.35], [2.13, 9.22, 40.35], [3.03, 8.65, 38.81], [3.03, 3.77, 38.81], [1.23, 6.21, 38.82], [4.83, 1.34, 38.82], [3.03, 6.79, 38.81], [3.03, 1.92, 38.81], [1.23, 4.35, 38.81], [4.82, 9.22, 38.81], [0.32, 8.64, 37.28], [0.33, 3.77, 37.28], [3.94, 6.21, 37.27], [2.12, 1.33, 37.27], [0.32, 6.79, 37.27], [0.32, 1.92, 37.28], [3.95, 4.35, 37.27], [2.11, 9.22, 37.28], [3.02, 8.64, 35.74], [3.03, 3.77, 35.74], [1.23, 6.21, 35.74], [4.83, 1.33, 35.74], [3.03, 6.79, 35.74], [3.03, 1.92, 35.74], [1.24, 4.35, 35.74], [4.82, 9.22, 35.74], [0.32, 8.64, 34.2], [0.33, 3.77, 34.2], [3.94, 6.21, 34.2], [2.12, 1.33, 34.2], [0.32, 6.79, 34.2], [0.32, 1.92, 34.2], [3.95, 4.35, 34.2], [2.11, 9.22, 34.2], [3.02, 8.64, 32.66], [3.03, 3.77, 32.66], [1.23, 6.21, 32.66], [4.83, 1.33, 32.66], [3.03, 6.79, 32.66], [3.03, 1.92, 32.66], [1.24, 4.35, 32.66], [4.82, 9.22, 32.66], [0.31, 8.65, 31.11], [0.33, 3.77, 31.12], [3.94, 6.21, 31.11], [2.12, 1.33, 31.14], [0.31, 6.8, 31.12], [0.33, 1.92, 31.14], [3.95, 4.35, 31.13], [2.11, 9.21, 31.11], [3.0, 8.64, 29.55], [3.05, 3.77, 29.59], [1.23, 6.2, 29.6], [4.83, 1.32, 29.61], [3.03, 6.79, 29.56], [3.04, 1.91, 29.64], [1.25, 4.34, 29.6], [4.81, 9.21, 29.56], [0.27, 8.66, 27.96], [0.36, 3.76, 28.03], [3.94, 6.21, 27.99], [2.15, 1.31, 28.1], [0.3, 6.8, 28.03], [0.37, 1.91, 28.1], [4.0, 4.38, 28.06], [2.07, 9.2, 28.0], [2.98, 8.64, 26.44], [3.06, 3.73, 26.6], [1.42, 6.05, 26.8], [4.81, 1.3, 26.65], [3.02, 6.8, 26.43], [3.13, 1.94, 26.73], [1.32, 4.33, 26.57], [4.73, 9.23, 26.48]], "relaxed_positions_A": [[5.35, 0.51, 6.95], [0.87, 8.28, 7.04], [3.27, 0.29, 7.12], [4.7, 2.63, 7.45], [2.88, 2.09, 8.12], [0.09, 6.87, 8.15], [1.1, 0.92, 8.71], [2.49, 8.78, 8.83], [2.05, 3.75, 8.9], [4.57, 5.41, 9.23], [1.66, 6.72, 9.28], [4.66, 8.28, 9.35], [5.42, 3.35, 9.44], [3.74, 1.37, 9.78], [5.42, 0.3, 10.42], [2.77, 5.18, 10.21], [1.65, 8.97, 10.92], [0.11, 6.92, 11.21], [0.69, 2.08, 11.25], [3.75, 3.74, 11.43], [1.1, 4.94, 11.54], [3.41, 6.6, 11.73], [2.81, 1.74, 11.8], [4.37, 9.48, 12.07], [2.71, 8.38, 12.63], [0.0, 3.51, 12.63], [1.03, 7.31, 13.21], [2.61, 5.32, 13.49], [2.01, 0.43, 13.52], [4.39, 2.05, 13.74], [1.68, 3.3, 13.83], [4.71, 4.92, 14.05], [5.31, 0.02, 14.08], [3.73, 7.78, 14.36], [0.0, 6.71, 14.94], [2.71, 1.84, 14.94], [1.68, 5.63, 15.52], [0.1, 3.65, 15.8], [0.7, 8.49, 15.83], [3.73, 0.37, 16.05], [1.03, 1.62, 16.14], [3.41, 3.24, 16.36], [2.81, 8.09, 16.39], [4.39, 6.11, 16.67], [2.71, 5.03, 17.25], [0.0, 0.16, 17.25], [1.03, 3.95, 17.84], [2.61, 1.97, 18.12], [2.01, 6.82, 18.15], [4.39, 8.44, 18.36], [1.68, 9.68, 18.46], [4.71, 1.56, 18.68], [5.31, 6.41, 18.71], [3.73, 4.43, 18.99], [0.0, 3.35, 19.57], [2.71, 8.22, 19.57], [1.6, 2.18, 20.11], [0.13, 0.29, 20.43], [0.76, 5.15, 20.49], [3.85, 6.82, 20.67], [1.08, 8.06, 20.83], [3.43, 9.65, 20.88], [2.87, 4.84, 21.14], [4.35, 2.8, 21.28], [2.71, 1.69, 21.7], [0.13, 6.55, 21.96], [1.14, 0.49, 22.62], [2.67, 8.53, 22.68], [1.92, 3.21, 22.86], [4.47, 5.08, 22.8], [1.97, 6.4, 22.98], [4.57, 7.7, 23.53], [5.15, 3.11, 23.35], [3.86, 0.9, 23.35], [5.36, 9.42, 24.36], [3.41, 5.91, 24.33], [2.11, 9.13, 25.0], [0.17, 1.71, 25.17], [3.7, 3.99, 25.05], [2.31, 1.74, 24.66], [0.52, 8.52, 43.21], [0.11, 3.65, 43.21], [4.12, 6.1, 43.18], [1.92, 1.23, 43.17], [0.3, 6.81, 43.45], [0.33, 1.93, 43.45], [3.93, 4.39, 43.38], [2.12, 9.26, 43.38], [3.05, 8.64, 41.93], [3.0, 3.77, 41.93], [1.22, 6.2, 41.95], [4.83, 1.33, 41.95], [3.0, 6.8, 41.9], [3.04, 1.93, 41.9], [1.22, 4.36, 41.91], [4.82, 9.23, 41.91], [0.33, 8.64, 40.34], [0.3, 3.77, 40.34], [3.93, 6.19, 40.33], [2.11, 1.32, 40.33], [0.32, 6.78, 40.37], [0.31, 1.91, 40.37], [3.92, 4.34, 40.35], [2.13, 9.21, 40.35], [3.02, 8.64, 38.82], [3.02, 3.77, 38.81], [1.22, 6.2, 38.82], [4.82, 1.33, 38.82], [3.02, 6.79, 38.81], [3.03, 1.92, 38.81], [1.23, 4.34, 38.82], [4.82, 9.21, 38.82], [0.31, 8.64, 37.28], [0.32, 3.77, 37.28], [3.93, 6.2, 37.28], [2.11, 1.33, 37.28], [0.31, 6.78, 37.28], [0.31, 1.91, 37.28], [3.94, 4.34, 37.28], [2.11, 9.21, 37.28], [3.02, 8.64, 35.74], [3.03, 3.77, 35.74], [1.23, 6.2, 35.74], [4.82, 1.33, 35.74], [3.02, 6.78, 35.74], [3.02, 1.91, 35.74], [1.23, 4.34, 35.74], [4.82, 9.21, 35.74], [0.31, 8.64, 34.2], [0.32, 3.77, 34.2], [3.93, 6.2, 34.2], [2.11, 1.33, 34.2], [0.31, 6.78, 34.2], [0.31, 1.91, 34.2], [3.94, 4.34, 34.2], [2.11, 9.21, 34.2], [3.02, 8.64, 32.66], [3.03, 3.77, 32.66], [1.23, 6.2, 32.66], [4.82, 1.33, 32.66], [3.02, 6.78, 32.66], [3.02, 1.91, 32.66], [1.23, 4.34, 32.66], [4.82, 9.21, 32.66], [0.3, 8.64, 31.11], [0.33, 3.76, 31.13], [3.93, 6.2, 31.11], [2.12, 1.32, 31.14], [0.31, 6.79, 31.12], [0.32, 1.91, 31.14], [3.95, 4.34, 31.13], [2.1, 9.21, 31.11], [3.0, 8.63, 29.55], [3.04, 3.76, 29.59], [1.22, 6.19, 29.6], [4.83, 1.32, 29.61], [3.02, 6.78, 29.56], [3.04, 1.91, 29.63], [1.24, 4.34, 29.59], [4.8, 9.2, 29.56], [0.27, 8.65, 27.97], [0.34, 3.75, 28.03], [3.93, 6.21, 27.99], [2.14, 1.31, 28.09], [0.29, 6.8, 28.02], [0.36, 1.91, 28.09], [3.98, 4.37, 28.06], [2.07, 9.2, 28.0], [2.97, 8.63, 26.44], [3.06, 3.74, 26.6], [1.4, 6.07, 26.77], [4.81, 1.3, 26.65], [3.01, 6.79, 26.42], [3.13, 1.94, 26.72], [1.31, 4.34, 26.56], [4.73, 9.22, 26.48]], "largest_force_eV_per_A": 0.032}, "notes_on_the_results": {"warnings": ["YScO₃'s bare levels, and so the dipole, are those of its partly filled plane, and may be far from a real surface's. So may the line-up, where the crystals hardly bond.", "The joined cell has rearranged, moving an atom of Sc in YScO₃ by 1.3 Å, and another search could end elsewhere."]}, "run_times": ["structure search with the learned potential PET-MAD and D3 (176 atoms): 634 s on 16 vCPUs (AMD EPYC).", "r²SCAN+rVV10 potentials and edges of a bulk crystal in our DFT code, 2 runs (8 to 20 atoms): 9 to 13 s each on 16 vCPUs (AMD EPYC).", "HSE06 band edges of a bulk crystal in our DFT code (20 atoms): 14 s on 60 vCPUs (AMD EPYC).", "HSE06 band edges of a bulk crystal in our DFT code (8 atoms): 6 s on 16 vCPUs (AMD EPYC).", "r²SCAN+rVV10 relaxation of a slab in our DFT code, 5 runs (80 to 176 atoms): 64 to 440 s each on 16 vCPUs (AMD EPYC, Intel Xeon).", "r²SCAN+rVV10 single point of a slab in our DFT code, 5 runs (80 to 176 atoms): 37 to 154 s each on 16 vCPUs (AMD EPYC, Intel Xeon)."]}